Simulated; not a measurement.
{"series": "Adsorption of the compounds MCl4 on β-Si₃N₄(0001) with 6.0 Si–H and 6.0 NH per nm², beyond DFT", "what_changes": "the central atom M", "about": "These values are gathered from the members' own records, and the series may have further members that aren't given here. A pair of members is compared in the methods that have both. The methods disagree on it if two put it in opposite orders, each by more than any stated margin, and it's otherwise too close to tell if one is within that margin. Signs are counted likewise. A percentage is null where the mean size is within the margin. Agreement between methods doesn't show that they're right.", "quantities": [{"quantity": "adsorption energy, in eV", "methods_and_checks": ["Plane-wave PAW DFT, with one adsorbate in a periodic slab's cell. A learned potential proposed the poses, r²SCAN+rVV10 relaxed the best, and the other functionals took its lowest structure, which they relaxed again on metals and left as it was elsewhere, so another form may be lower in them. Each value is for the lowest structure found in which the adsorbate stays whole, counted from the clean slab and the free adsorbate, and is negative for binding. A member that reacted in every start, or in effect in its lowest structure, is missing. Reactions weren't searched for and no barrier was calculated, so a member with no remark on a lower product may be only metastable too. Members can also differ in their cell, as each one's coverage shows, and unlike surfaces in their slab's thickness and in how fully they're ended. The methods beyond DFT are single points on r²SCAN+rVV10's structures. The RPA takes the whole slab and PBEsol's orbitals, and rSE adds renormalised single excitations. A CCSD(T)-corrected value is RPA+rSE's on the slab, or failing that r²SCAN+rVV10's, plus CCSD(T)'s difference from it on a capped cluster."], "members": [{"member": "SiCl4", "note": "0.7 per nm²; no bond to the surface; in r²SCAN+rVV10 its class is unchecked against measurements; in CCSD(T) its class is unchecked against measurements", "CCSD(T)-corrected": -0.36, "RPA+rSE": -0.37, "RPA": -0.28, "r²SCAN+rVV10": -0.38, "rev-vdW-DF2": -0.35, "RPBE-D3": -0.43, "HSE06-D3": -0.53, "ωB97M-V": -0.45}, {"member": "HfCl4", "note": "0.7 per nm²; Hf bonded to the surface's H at 2.27 Å, hydrogen-bonded; in r²SCAN+rVV10 its class is unchecked against measurements; in CCSD(T) its class is unchecked against measurements", "CCSD(T)-corrected": -0.62, "RPA+rSE": -0.68, "RPA": -0.49, "r²SCAN+rVV10": -0.66, "rev-vdW-DF2": -0.57, "RPBE-D3": -0.67, "HSE06-D3": -0.89, "ωB97M-V": -0.74}], "agreement": {"margin": 0.05, "all methods": {"on_each_member's_sign": {"agree": 2, "disagree": 0}, "on_each_pair's_order": {"agree": 1, "disagree": 0}}, "RPA+rSE against CCSD(T)-corrected": {"on_each_member's_sign": {"agree": 2, "disagree": 0}, "on_each_pair's_order": {"agree": 1, "disagree": 0}, "mean_difference": -0.035, "mean_absolute_difference_as_percent_of_the_mean_size": 7.1, "mean_absolute_difference_in_changes_between_members_as_percent_of_their_mean_size": 19.2}, "RPA against CCSD(T)-corrected": {"on_each_member's_sign": {"agree": 2, "disagree": 0}, "on_each_pair's_order": {"agree": 1, "disagree": 0}, "mean_difference": 0.105, "mean_absolute_difference_as_percent_of_the_mean_size": 21.4, "mean_absolute_difference_in_changes_between_members_as_percent_of_their_mean_size": 19.2}, "r²SCAN+rVV10 against CCSD(T)-corrected": {"on_each_member's_sign": {"agree": 2, "disagree": 0}, "on_each_pair's_order": {"agree": 1, "disagree": 0}, "mean_difference": -0.03, "mean_absolute_difference_as_percent_of_the_mean_size": 6.1, "mean_absolute_difference_in_changes_between_members_as_percent_of_their_mean_size": 7.7}, "rev-vdW-DF2 against CCSD(T)-corrected": {"on_each_member's_sign": {"agree": 2, "disagree": 0}, "on_each_pair's_order": {"agree": 1, "disagree": 0}, "mean_difference": 0.03, "mean_absolute_difference_as_percent_of_the_mean_size": 6.1, "mean_absolute_difference_in_changes_between_members_as_percent_of_their_mean_size": 15.4}, "RPBE-D3 against CCSD(T)-corrected": {"on_each_member's_sign": {"agree": 2, "disagree": 0}, "on_each_pair's_order": {"agree": 1, "disagree": 0}, "mean_difference": -0.06, "mean_absolute_difference_as_percent_of_the_mean_size": 12.2, "mean_absolute_difference_in_changes_between_members_as_percent_of_their_mean_size": 7.7}, "HSE06-D3 against CCSD(T)-corrected": {"on_each_member's_sign": {"agree": 2, "disagree": 0}, "on_each_pair's_order": {"agree": 1, "disagree": 0}, "mean_difference": -0.22, "mean_absolute_difference_as_percent_of_the_mean_size": 44.9, "mean_absolute_difference_in_changes_between_members_as_percent_of_their_mean_size": 38.5}, "ωB97M-V against CCSD(T)-corrected": {"on_each_member's_sign": {"agree": 2, "disagree": 0}, "on_each_pair's_order": {"agree": 1, "disagree": 0}, "mean_difference": -0.105, "mean_absolute_difference_as_percent_of_the_mean_size": 21.4, "mean_absolute_difference_in_changes_between_members_as_percent_of_their_mean_size": 11.5}}}]}